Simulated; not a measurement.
{"material": "P6₃/mmc Be(0001) on I-42d AgGaTe₂(110)", "family": "metals on semiconductors and insulators", "design": {"substrate": "AgGaTe2", "film": "Be", "fit": 1}, "method": "One abrupt interface between two stoichiometric slabs in vacuum, at 0 K, with the film strained to the substrate. Indices are on the axes of each space group's standard setting. Each crystal was relaxed beforehand in r²SCAN+rVV10 in VASP. The learned potential PET-MAD ranked its faces and endings, and with D3 chose the arrangement, and but for magnetic metals and some other magnets set the film's thinning and inner displacements and each slab's far face, which DFT holds as they are. r²SCAN+rVV10 in our DFT code (PAW, 480 eV, dipole correction) relaxed up to 6 Å on each side of the interface, and the same atoms of each slab alone, for up to three pairs of endings. The values are those of the pair with the highest work of separation less the cost of its two cuts, which is the potential's less what the bare slabs gain in DFT. Band edges are those of the unstrained bulk crystals in HSE06, plus any spin–orbit shift from r²SCAN in VASP, lined up by the atoms' potentials in each slab's middle, and followed to the interface along any field there.", "check_against_measurements": {"summary": "The barriers were compared with published measurements on 249 pairs, whatever face was measured and with a pair's two barriers related by its measured gap, and were 0.45 eV off for electrons and 0.53 for holes (root mean square), with the largest misses on wide gaps. Their differences between two substrates under one metal beat predicting none, though for electrons only narrowly without the gaps of over 5 eV, but those between two metals on one substrate didn't: they were 0.44 eV off against 0.38, though 70% of those measured at 0.2 eV or more had the right sign. The works were compared with those of 62 pairs, mostly from liquid drops on ceramics or glass and then raised by 28% (the median by which the solid metals' calculated surface energies exceed their liquids' measured surface tensions), and were 0.76 J/m² too high on average, most of all on nitrides, SiC and diamond, and their differences were worse than predicting none (1.04 against 0.54 J/m²). The dipole is unchecked. Where two metals' barriers were calculated to differ by 0.65 eV or more, the measured difference was typically a third of that, so a ranking of metals is the calculation's, and may not hold in real contacts. The 25 electron barriers that were calculated at 0.6 eV or less, with 1.5 eV or more for holes, were 0.5 eV too low on average. About a fifth of the library was added after this comparison: most of its magnets, ordered alloys and semimetals, every crystal of over 24 atoms, and those with Pr, Nd or a noble gas. Eleven electron barriers with those metals, seven of them Cr's, were then 0.77 eV off, or 0.43 without Cr on BN, which was 2.2 eV too low. Three more were stopped unfinished.", "properties": {"electron barrier": {"bar": "missed, with an error in a change of substrate of 0.63 eV, against a bar of 0.40 and 1.31 for predicting no change", "least_change_taken_as_resolved": "0.65 eV"}, "hole barrier": {"bar": "missed, with an error in a change of substrate of 0.80 eV, against a bar of 0.40 and 1.71 for predicting no change", "least_change_taken_as_resolved": "0.8 eV"}}, "failed": {"a barrier's change between two metals on one substrate": "an error of 0.44 eV, against a bar of 0.40 and 0.38 for predicting no change", "work of separation": "an error in a change of 1.04 J/m², against a bar of 0.45 and 0.54 for predicting no change"}}, "known_limit": "Against measurements of liquid metals on crystals with a gap, this method's works of separation did worse than predicting no change. They are those of ideal, clean faces, and can be many times the measured ones, above all on diamond, SiC and nitrides. Our DFT code often warns that a k-mesh, which is shifted off Γ, lacks the crystal's symmetry. For 107 bulk crystals with that warning, the HSE06 gaps were within 0.1 eV of VASP's. Its effect on the slabs is untested.", "warnings": ["Nothing tests how far the two crystals would react in time, or whether this interface could be grown. Other faces, endings or oxygen contents can give very different values."], "caution": "Some of these results are doubtful; see the notes after them.", "substrate": {"formula": "AgGaTe2", "space_group": "I-42d", "lattice_lengths_A": [6.32, 6.32, 12.068], "face": "(110)", "cells_in_the_ending": 1, "outer_planes_before_relaxing": "AgGaTe₂, AgGaTe₂ at 2.3 Å", "on_the_relaxed_bare_face": "each element's outermost atom lies at a depth of 0.0 Å for Te, 1.2 Å for Ga and 1.2 Å for Ag", "hse06_gap_eV": 1.06, "r2scan_rvv10_gap_without_spin_orbit_coupling_eV": 0.77, "spin_orbit_coupling_included": true, "bare_ionisation_energy_eV": 5.2, "bare_electron_affinity_eV": 4.14}, "film": {"formula": "Be", "space_group": "P6_3/mmc", "lattice_lengths_A": [2.261, 2.261, 3.574], "face": "(0001)", "cells_in_the_ending": 1, "outer_planes_before_relaxing": "Be, Be at 1.8 Å", "note": "The lattice lengths are the unstrained crystal's, and the bare levels the strained film's.", "bare_work_function_eV": 5.4}, "fit": "24 cells of Be(0001) on 2 of AgGaTe₂(110), with [1-210] along [1-10], in 107.9 Å² and 224 atoms; the film is strained by +2.7% and −1.2% in the plane and +0.1% along its normal", "values": {"electron_barrier_eV": 0.22, "hole_barrier_eV": 0.83, "work_of_separation_J_per_m2": 0.86, "shortest_distance_across_A": 2.35, "interface_dipole_eV": 1.03}, "standard_errors": {"electron_barrier_eV": 0.2, "hole_barrier_eV": 0.2, "interface_dipole_eV": 0.2}, "definitions": {"electron_barrier_eV": "The substrate's conduction edge less the Fermi level.", "hole_barrier_eV": "The Fermi level less the substrate's valence edge.", "work_of_separation_J_per_m2": "The energy to part the interface into two relaxed slabs, with the film still strained.", "shortest_distance_across_A": "The shortest distance between an atom of the substrate and one of the film.", "interface_dipole_eV": "How far joining raises the film's levels against the substrate's, from where a common vacuum level puts them.", "standard_errors": "Rough allowances for tied endings, a field in a slab, charge in r²SCAN's bands or a semimetal's gap on the k-mesh. They aren't statistical, and leave out the method's own error."}, "search": ["the learned potential PET-MAD, with D3's dispersion, relaxed 32 placings, and has a work of separation of 0.80 J/m² for this one", "AgGaTe₂ ends, before relaxing and in one cell of its face, in AgGaTe₂, AgGaTe₂ at 2.3 Å", "Be ends, before relaxing and in one cell of its face, in Be, Be at 1.8 Å"], "other_endings": [], "bonding": "shortest distance across 2.35 Å (Be–Ga, the film's atom first); contacts within 1.17 times their covalent radii and 0.7 Å of both atoms' shortest: Be–Ga 4.6 per nm² at 2.35–2.44 Å, Be–Ag 5.6 per nm² at 2.37–2.53 Å, Be–Te 5.6 per nm² at 2.47–2.63 Å", "structure": {"cell_A": [[5.319, 7.182, 0.0], [-9.698, 7.182, 0.0], [0.0, 0.0, 46.08]], "symbols": "Te Ag Ga Te Te Ag Ga Te Te Ag Ga Te Te Ag Ga Te Te Ag Ga Te Te Ag Ga Te Te Ag Ga Te Te Ag Ga Te Te Ag Ga Te Te Ag Ga Te Te Ag Ga Te Te Ag Ga Te Te Ag Ga Te Te Ag Ga Te Te Ag Ga Te Te Ag Ga Te Te Ag Ga Te Te Ag Ga Te Te Ag Ga Te Te Ag Ga Te Be Be Be Be Be Be Be Be Be Be Be Be Be Be Be Be Be Be Be Be Be Be Be Be Be Be Be Be Be Be Be Be Be Be Be Be Be Be Be Be Be Be Be Be Be Be Be Be Be Be Be Be Be Be Be Be Be Be Be Be Be Be Be Be Be Be Be Be Be Be Be Be Be Be Be Be Be Be Be Be Be Be Be Be Be Be Be Be Be Be Be Be Be Be Be Be Be Be Be Be Be Be Be Be Be Be Be Be Be Be Be Be Be Be Be Be Be Be Be Be Be Be Be Be Be Be Be Be Be Be Be Be Be Be Be Be Be Be Be Be Be Be Be Be", "substrate_atoms": 80, "positions_from_the_learned_potential_A": [[-1.16, 6.2, 7.12], [-6.53, 7.34, 8.35], [-1.44, 3.99, 8.27], [-5.92, 10.04, 7.73], [0.12, 2.63, 9.84], [-4.15, 14.11, 9.68], [2.58, 3.6, 9.94], [2.8, 6.22, 10.04], [-5.87, 9.81, 12.07], [-1.09, 3.59, 12.15], [-5.94, 7.18, 12.15], [-0.93, 6.35, 12.23], [2.82, 6.35, 14.3], [2.66, 3.59, 14.38], [-0.0, 0.0, 14.38], [0.07, 2.63, 14.46], [-1.02, 6.22, 16.54], [-5.94, 7.18, 16.61], [-1.09, 3.59, 16.61], [-5.78, 9.94, 16.69], [0.16, 2.76, 18.77], [-0.0, 0.0, 18.85], [2.66, 3.59, 18.85], [2.73, 6.22, 18.93], [-5.87, 9.81, 21.0], [-1.09, 3.59, 21.08], [-5.94, 7.18, 21.08], [-0.93, 6.35, 21.16], [2.84, 6.35, 23.25], [-7.01, 10.79, 23.33], [-0.0, 0.03, 23.31], [0.1, 2.66, 23.38], [-0.95, 6.28, 25.48], [1.62, 7.32, 25.51], [-1.11, 3.66, 25.48], [-5.85, 9.79, 25.65], [0.01, 2.47, 27.56], [-4.41, 13.96, 27.96], [-7.04, 10.32, 27.94], [2.49, 5.87, 27.81], [-3.35, 13.38, 7.12], [0.98, 7.34, 8.35], [-3.63, 11.17, 8.27], [-3.73, 2.85, 7.73], [-2.06, 9.81, 9.84], [-1.96, 6.93, 9.68], [0.39, 10.78, 9.94], [-4.71, 6.22, 10.04], [1.64, 9.81, 12.07], [-3.28, 10.77, 12.15], [1.56, 7.18, 12.15], [-8.44, 6.35, 12.23], [-4.68, 6.35, 14.3], [-4.85, 3.59, 14.38], [-2.19, 7.18, 14.38], [-2.12, 9.81, 14.46], [-3.21, 13.4, 16.54], [1.56, 7.18, 16.61], [-3.28, 10.77, 16.61], [-3.59, 2.76, 16.69], [-2.02, 9.94, 18.77], [-2.19, 7.18, 18.85], [-4.85, 3.59, 18.85], [-4.78, 6.22, 18.93], [1.64, 9.81, 21.0], [-3.28, 10.77, 21.08], [1.56, 7.18, 21.08], [-8.44, 6.35, 21.16], [-4.67, 6.3, 23.23], [0.44, 10.73, 23.32], [-2.19, 7.19, 23.32], [-2.14, 9.8, 23.4], [-3.32, 13.34, 25.51], [-6.07, 7.05, 25.46], [-3.4, 10.71, 25.52], [-3.59, 2.85, 25.68], [-1.83, 10.18, 27.62], [-1.76, 7.26, 27.94], [-4.51, 3.75, 27.97], [-4.53, 6.52, 27.77], [-8.8, 7.19, 38.96], [-0.16, 0.8, 37.13], [-8.81, 7.2, 35.35], [-0.16, 0.8, 33.58], [-8.8, 7.19, 31.82], [-0.15, 0.8, 30.05], [-2.34, 2.41, 38.96], [-3.4, 3.19, 37.13], [-2.35, 2.41, 35.35], [-3.4, 3.19, 33.58], [-2.34, 2.43, 31.81], [-3.38, 3.18, 29.99], [3.93, 7.49, 38.96], [2.87, 8.28, 37.13], [3.93, 7.5, 35.35], [2.88, 8.28, 33.58], [3.92, 7.51, 31.79], [2.85, 8.33, 30.04], [-4.82, 12.58, 38.96], [3.83, 6.18, 37.13], [-4.82, 12.59, 35.35], [3.83, 6.19, 33.56], [-4.82, 12.59, 31.8], [3.88, 6.23, 29.93], [-5.57, 4.8, 38.96], [-6.63, 5.58, 37.13], [-5.58, 4.81, 35.35], [-6.63, 5.59, 33.57], [-5.58, 4.81, 31.78], [-6.68, 5.6, 30.03], [0.7, 9.89, 38.96], [-0.36, 10.67, 37.13], [0.69, 9.89, 35.35], [-0.36, 10.67, 33.57], [0.72, 9.89, 31.81], [-0.34, 10.65, 30.07], [1.65, 7.79, 38.96], [0.59, 8.58, 37.13], [1.64, 7.8, 35.35], [0.59, 8.58, 33.58], [1.65, 7.82, 31.8], [0.58, 8.59, 30.01], [2.6, 5.7, 38.96], [1.54, 6.48, 37.13], [2.6, 5.7, 35.35], [1.55, 6.49, 33.57], [2.6, 5.72, 31.79], [1.49, 6.55, 29.95], [-6.14, 10.78, 38.96], [2.5, 4.39, 37.13], [-6.15, 10.79, 35.35], [2.5, 4.39, 33.56], [-6.14, 10.79, 31.8], [2.5, 4.39, 30.01], [-2.53, 12.28, 38.96], [-3.59, 13.07, 37.13], [-2.54, 12.29, 35.35], [-3.59, 13.07, 33.59], [-2.55, 12.28, 31.8], [-3.57, 13.07, 30.02], [-1.58, 10.19, 38.96], [-2.64, 10.97, 37.13], [-1.59, 10.19, 35.35], [-2.64, 10.97, 33.56], [-1.6, 10.19, 31.77], [-2.68, 10.99, 29.87], [-0.63, 8.09, 38.96], [-1.69, 8.88, 37.13], [-0.64, 8.1, 35.35], [-1.69, 8.88, 33.56], [-0.64, 8.1, 31.81], [-1.69, 8.83, 29.95], [0.32, 6.0, 38.96], [-0.74, 6.78, 37.13], [0.31, 6.0, 35.35], [-0.74, 6.78, 33.59], [0.32, 6.01, 31.8], [-0.74, 6.79, 30.04], [1.27, 3.9, 38.96], [0.21, 4.69, 37.13], [1.27, 3.91, 35.35], [0.22, 4.69, 33.57], [1.27, 3.93, 31.78], [0.18, 4.74, 30.03], [-7.47, 8.99, 38.96], [1.17, 2.59, 37.13], [-7.48, 9.0, 35.35], [1.17, 2.6, 33.56], [-7.48, 9.0, 31.8], [1.2, 2.62, 30.0], [-3.86, 10.49, 38.96], [-4.92, 11.27, 37.13], [-3.87, 10.49, 35.35], [-4.92, 11.27, 33.58], [-3.87, 10.49, 31.8], [-4.9, 11.27, 30.03], [-2.91, 8.39, 38.96], [-3.97, 9.18, 37.13], [-2.92, 8.4, 35.35], [-3.97, 9.17, 33.58], [-2.93, 8.4, 31.78], [-4.02, 9.21, 30.04], [-1.96, 6.3, 38.96], [-3.02, 7.08, 37.13], [-1.97, 6.3, 35.35], [-3.02, 7.08, 33.57], [-1.96, 6.3, 31.81], [-3.01, 7.09, 30.0], [-1.01, 4.2, 38.96], [-2.07, 4.99, 37.13], [-1.02, 4.21, 35.35], [-2.07, 4.99, 33.58], [-1.01, 4.22, 31.79], [-2.04, 5.0, 30.0], [-0.06, 2.11, 38.96], [-1.12, 2.89, 37.13], [-0.06, 2.11, 35.35], [-1.11, 2.9, 33.56], [-0.07, 2.13, 31.77], [-1.13, 2.94, 29.86], [-5.19, 8.69, 38.96], [-6.25, 9.47, 37.13], [-5.2, 8.7, 35.35], [-6.25, 9.48, 33.58], [-5.2, 8.7, 31.8], [-6.26, 9.49, 29.99], [-4.24, 6.6, 38.96], [-5.3, 7.38, 37.13], [-4.25, 6.6, 35.35], [-5.3, 7.38, 33.56], [-4.26, 6.61, 31.78], [-5.38, 7.42, 29.94], [-3.29, 4.5, 38.96], [-4.35, 5.29, 37.13], [-3.3, 4.51, 35.35], [-4.35, 5.28, 33.56], [-3.29, 4.51, 31.78], [-4.37, 5.24, 29.96], [-6.52, 6.89, 38.96], [-7.58, 7.68, 37.13], [-6.53, 6.9, 35.35], [-7.58, 7.68, 33.57], [-6.54, 6.89, 31.78], [-7.62, 7.68, 30.0]], "relaxed_positions_A": [[-1.16, 6.2, 7.12], [-6.53, 7.34, 8.35], [-1.44, 3.99, 8.27], [-5.92, 10.04, 7.73], [0.12, 2.63, 9.84], [-4.15, 14.11, 9.68], [2.58, 3.6, 9.94], [2.8, 6.22, 10.04], [-5.87, 9.81, 12.07], [-1.09, 3.59, 12.15], [-5.94, 7.18, 12.15], [-0.93, 6.35, 12.23], [2.82, 6.35, 14.3], [2.66, 3.59, 14.38], [0.0, 0.0, 14.38], [0.07, 2.63, 14.46], [-1.02, 6.22, 16.54], [-5.94, 7.18, 16.61], [-1.09, 3.59, 16.61], [-5.78, 9.94, 16.69], [0.16, 2.76, 18.77], [0.0, 0.0, 18.85], [2.66, 3.59, 18.85], [2.73, 6.22, 18.93], [-5.87, 9.81, 21.0], [-1.09, 3.59, 21.08], [-5.94, 7.18, 21.08], [-0.93, 6.35, 21.16], [2.84, 6.34, 23.23], [-7.03, 10.77, 23.34], [-0.0, 0.03, 23.31], [0.07, 2.66, 23.37], [-0.95, 6.3, 25.47], [1.62, 7.37, 25.46], [-1.11, 3.68, 25.49], [-5.88, 9.81, 25.67], [0.01, 2.43, 27.52], [-4.37, 13.88, 27.98], [-7.08, 10.36, 27.96], [2.48, 5.89, 27.76], [-3.35, 13.38, 7.12], [0.98, 7.34, 8.35], [-3.63, 11.17, 8.27], [-3.73, 2.85, 7.73], [-2.06, 9.81, 9.84], [-1.96, 6.93, 9.68], [0.39, 10.78, 9.94], [-4.71, 6.22, 10.04], [1.64, 9.81, 12.07], [-3.28, 10.77, 12.15], [1.56, 7.18, 12.15], [-8.44, 6.35, 12.23], [-4.68, 6.35, 14.3], [-4.85, 3.59, 14.38], [-2.19, 7.18, 14.38], [-2.12, 9.81, 14.46], [-3.21, 13.4, 16.54], [1.56, 7.18, 16.61], [-3.28, 10.77, 16.61], [-3.59, 2.76, 16.69], [-2.02, 9.94, 18.77], [-2.19, 7.18, 18.85], [-4.85, 3.59, 18.85], [-4.78, 6.22, 18.93], [1.64, 9.81, 21.0], [-3.28, 10.77, 21.08], [1.56, 7.18, 21.08], [-8.44, 6.35, 21.16], [-4.66, 6.3, 23.21], [0.44, 10.72, 23.33], [-2.18, 7.2, 23.32], [-2.16, 9.81, 23.39], [-3.33, 13.32, 25.48], [-6.1, 7.09, 25.4], [-3.41, 10.68, 25.54], [-3.59, 2.89, 25.7], [-1.78, 10.2, 27.59], [-1.72, 7.3, 27.95], [-4.43, 3.83, 28.01], [-4.54, 6.57, 27.73], [-8.8, 7.2, 38.99], [-0.16, 0.8, 37.16], [-8.81, 7.2, 35.38], [-0.15, 0.8, 33.6], [-8.8, 7.19, 31.83], [-0.14, 0.78, 30.05], [-2.34, 2.41, 38.99], [-3.4, 3.19, 37.16], [-2.34, 2.41, 35.38], [-3.39, 3.19, 33.6], [-2.34, 2.42, 31.83], [-3.36, 3.17, 30.0], [3.93, 7.5, 38.99], [2.87, 8.28, 37.16], [3.93, 7.5, 35.38], [2.88, 8.28, 33.61], [3.92, 7.51, 31.79], [2.86, 8.32, 30.06], [-4.81, 12.58, 38.99], [3.83, 6.19, 37.16], [-4.82, 12.59, 35.38], [3.83, 6.19, 33.57], [-4.81, 12.58, 31.81], [3.88, 6.21, 29.94], [-5.57, 4.8, 38.99], [-6.63, 5.59, 37.16], [-5.58, 4.81, 35.38], [-6.63, 5.59, 33.59], [-5.58, 4.8, 31.81], [-6.67, 5.58, 30.05], [0.7, 9.89, 38.99], [-0.36, 10.67, 37.16], [0.69, 9.9, 35.38], [-0.36, 10.67, 33.6], [0.72, 9.89, 31.82], [-0.33, 10.65, 30.08], [1.65, 7.79, 38.99], [0.59, 8.58, 37.16], [1.64, 7.8, 35.38], [0.6, 8.58, 33.6], [1.67, 7.82, 31.81], [0.6, 8.57, 30.02], [2.6, 5.7, 38.99], [1.55, 6.48, 37.16], [2.6, 5.71, 35.38], [1.54, 6.49, 33.57], [2.6, 5.72, 31.79], [1.51, 6.53, 29.94], [-6.14, 10.79, 38.99], [2.5, 4.39, 37.16], [-6.15, 10.79, 35.38], [2.5, 4.39, 33.58], [-6.14, 10.78, 31.82], [2.52, 4.39, 30.05], [-2.53, 12.28, 38.99], [-3.59, 13.07, 37.16], [-2.54, 12.29, 35.38], [-3.58, 13.07, 33.6], [-2.54, 12.28, 31.81], [-3.56, 13.04, 30.04], [-1.58, 10.19, 38.99], [-2.64, 10.97, 37.16], [-1.59, 10.19, 35.38], [-2.64, 10.97, 33.56], [-1.59, 10.18, 31.77], [-2.66, 10.98, 29.85], [-0.63, 8.09, 38.99], [-1.69, 8.88, 37.16], [-0.64, 8.1, 35.38], [-1.69, 8.87, 33.57], [-0.63, 8.09, 31.82], [-1.67, 8.83, 29.96], [0.32, 6.0, 38.99], [-0.74, 6.78, 37.16], [0.32, 6.0, 35.38], [-0.73, 6.78, 33.6], [0.32, 6.01, 31.8], [-0.72, 6.77, 30.04], [1.27, 3.9, 38.99], [0.22, 4.69, 37.16], [1.27, 3.91, 35.38], [0.22, 4.7, 33.59], [1.27, 3.92, 31.8], [0.19, 4.73, 30.05], [-7.47, 8.99, 38.99], [1.17, 2.59, 37.16], [-7.48, 9.0, 35.38], [1.17, 2.59, 33.58], [-7.48, 9.0, 31.81], [1.21, 2.61, 30.01], [-3.86, 10.49, 38.99], [-4.92, 11.27, 37.16], [-3.87, 10.49, 35.38], [-4.92, 11.27, 33.61], [-3.87, 10.48, 31.82], [-4.88, 11.25, 30.04], [-2.91, 8.39, 38.99], [-3.97, 9.18, 37.16], [-2.92, 8.4, 35.38], [-3.97, 9.17, 33.61], [-2.93, 8.39, 31.78], [-4.02, 9.2, 30.05], [-1.96, 6.3, 38.99], [-3.02, 7.08, 37.16], [-1.97, 6.3, 35.38], [-3.01, 7.08, 33.58], [-1.96, 6.3, 31.82], [-3.0, 7.07, 29.99], [-1.01, 4.2, 38.99], [-2.07, 4.99, 37.16], [-1.01, 4.21, 35.38], [-2.06, 4.99, 33.6], [-1.01, 4.22, 31.8], [-2.03, 4.97, 30.0], [-0.06, 2.11, 38.99], [-1.11, 2.89, 37.16], [-0.06, 2.11, 35.38], [-1.11, 2.89, 33.57], [-0.06, 2.12, 31.76], [-1.12, 2.92, 29.84], [-5.19, 8.69, 38.99], [-6.25, 9.48, 37.16], [-5.2, 8.7, 35.38], [-6.24, 9.48, 33.59], [-5.2, 8.7, 31.81], [-6.25, 9.49, 29.98], [-4.24, 6.6, 38.99], [-5.3, 7.38, 37.16], [-4.25, 6.6, 35.38], [-5.3, 7.38, 33.57], [-4.26, 6.6, 31.78], [-5.36, 7.41, 29.93], [-3.29, 4.5, 38.99], [-4.35, 5.29, 37.16], [-3.3, 4.51, 35.38], [-4.35, 5.28, 33.57], [-3.29, 4.51, 31.81], [-4.36, 5.24, 30.0], [-6.52, 6.9, 38.99], [-7.58, 7.68, 37.16], [-6.53, 6.9, 35.38], [-7.58, 7.68, 33.59], [-6.54, 6.89, 31.78], [-7.6, 7.67, 30.0]], "largest_force_eV_per_A": 0.025}, "notes_on_the_results": {"warnings": ["The Fermi level has reached r²SCAN's own conduction band, whose carriers hold it back, so the barriers are less sure. The edges are read just behind the relaxed atoms."]}, "run_times": ["structure search with the learned potential PET-MAD and D3 (224 atoms): 245 s on 16 vCPUs (Intel Xeon).", "r²SCAN+rVV10 potentials and edges of a bulk crystal in our DFT code (8 atoms): 8 s on 16 vCPUs (AMD EPYC).", "HSE06 band edges of a bulk crystal in our DFT code (8 atoms): 13 s on 16 vCPUs (AMD EPYC).", "r²SCAN+rVV10 relaxation of a slab in our DFT code, 3 runs (80 to 224 atoms): 44 to 615 s each on 16 vCPUs (AMD EPYC).", "r²SCAN+rVV10 single point of a slab in our DFT code, 3 runs (80 to 224 atoms): 70 to 472 s each on 16 vCPUs (AMD EPYC)."]}